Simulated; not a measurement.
{"series": "Core-level shifts of the host's atoms around a guest on a site of Si next to a vacancy of N in β-Si₃N₄", "what_changes": "the guest and the charge, and with them at times the shape or the kind of site", "about": "These values are gathered from the members' own records, and the series may have further members that aren't given here. A pair of members is compared in the methods that have both. The methods disagree on it if two put it in opposite orders, each by more than any stated margin, and it's otherwise too close to tell if one is within that margin. Signs are counted likewise. A percentage is null where the mean size is within the margin. Agreement between methods doesn't show that they're right.", "quantities": [{"quantity": "the N 1s shift of any N that is bonded to H, or else of the defect's own N, or else of the one whose bonds it changes most, or if our count of bonds finds none, of the one within 5.5 Å that has the largest initial-state shift, against its own site in the perfect crystal (or, if it's on none, the mean of the sites), in eV", "methods_and_checks": ["Each is a ΔSCF shift in VASP, with a whole core hole, on r²SCAN's structure in a cell of 168 sites, and is positive for a higher binding energy. A small v is a vacancy. This method missed its lab check: r²SCAN's shifts of hosts' atoms were a mean 56% off those measured for the same bonds at surfaces, at interfaces and in films, mostly too large at charged defects and too small at neutral ones, and its shifts of guests were 89% off. That of Si–H in silicon had the wrong sign, and no metal's line was checked."], "members": [{"member": "Al_Si–v_N(+2)", "note": "The N is on or near a site of its own, 1.8 Å from the nearest part of the defect, and has 2 Si at 1.72 Å and 1 Al at 1.76 Å. The empty site of N is of kind 2 of 2, which has 3 Si at 1.73 Å in the perfect crystal.", "r²SCAN": 0.51, "HSE06": 0.51, "PBEsol": 0.5}, {"member": "Al_Si–v_N(0)", "note": "The N is on or near a site of its own, 1.8 Å from the nearest part of the defect, and has 2 Si at 1.69 to 1.70 Å and 1 Al at 1.81 Å. The empty site of N is of kind 2 of 2, which has 3 Si at 1.73 Å in the perfect crystal. Another N's initial-state shift in r²SCAN is the other way, +0.40 eV against this one's -0.70.", "r²SCAN": -0.73, "HSE06": -0.73, "PBEsol": -0.7}, {"member": "B_Si–v_N(+2)", "note": "The N is on or near a site of its own, 1.5 Å from the nearest part of the defect, and has 1 B at 1.47 Å and 2 Si at 1.76 Å. The empty site of N is of kind 2 of 2, which has 3 Si at 1.73 Å in the perfect crystal.", "r²SCAN": 1.09, "HSE06": 1.11, "PBEsol": 1.07}, {"member": "B_Si–v_N(0)", "note": "The N is on or near a site of its own, 1.5 Å from the nearest part of the defect, and has 1 B at 1.47 Å and 2 Si at 1.76 Å. The empty site of N is of kind 2 of 2, which has 3 Si at 1.73 Å in the perfect crystal. Another N's initial-state shift in r²SCAN is the other way, -0.16 eV against this one's +0.31.", "r²SCAN": 0.25, "HSE06": 0.26, "PBEsol": 0.24}, {"member": "C_Si–v_N(+1)", "note": "The N is on or near a site of its own, 1.4 Å from the nearest part of the defect, and has 1 C at 1.40 Å and 2 Si at 1.82 to 1.84 Å. The empty site of N is of kind 2 of 2, which has 3 Si at 1.73 Å in the perfect crystal.", "r²SCAN": 1.83, "HSE06": 1.86, "PBEsol": 1.73}, {"member": "C_Si–v_N(+3)", "note": "The N is on or near a site of its own, 1.4 Å from the nearest part of the defect, and has 1 C at 1.40 Å and 2 Si at 1.82 to 1.84 Å. The empty site of N is of kind 2 of 2, which has 3 Si at 1.73 Å in the perfect crystal.", "r²SCAN": 2.64, "HSE06": 2.67, "PBEsol": 2.54}, {"member": "C_Si–v_N(-1)", "note": "The N is on or near a site of its own, 1.6 Å from the nearest part of the defect, and has 1 C at 1.55 Å and 2 Si at 1.72 to 1.73 Å. The empty site of N is of kind 1 of 2, which has 3 Si at 1.73 to 1.74 Å in the perfect crystal.", "r²SCAN": -0.58, "HSE06": -0.57, "PBEsol": -0.48}, {"member": "Ge_Si–v_N(+1)", "note": "The N is on or near a site of its own, 1.9 Å from the nearest part of the defect, and has 2 Si at 1.71 to 1.74 Å and 1 Ge at 1.89 Å. The empty site of N is of kind 1 of 2, which has 3 Si at 1.73 to 1.74 Å in the perfect crystal.", "r²SCAN": 0.08, "HSE06": 0.12, "PBEsol": 0.1}, {"member": "Ge_Si–v_N(+3)", "note": "The N is on or near a site of its own, 1.8 Å from the nearest part of the defect, and has 1 Ge at 1.75 Å and 2 Si at 1.76 Å. The empty site of N is of kind 2 of 2, which has 3 Si at 1.73 Å in the perfect crystal.", "r²SCAN": 2.14, "HSE06": 2.19, "PBEsol": 2.09}, {"member": "Ge_Si–v_N(-1)", "note": "The N is on or near a site of its own, 1.9 Å from the nearest part of the defect, and has 2 Si at 1.69 to 1.70 Å and 1 Ge at 1.89 Å. The empty site of N is of kind 1 of 2, which has 3 Si at 1.73 to 1.74 Å in the perfect crystal.", "r²SCAN": -1.09, "HSE06": -1.07, "PBEsol": -1.04}, {"member": "Ge_Si–v_N(-3)", "note": "The N is on or near a site of its own, 1.9 Å from the nearest part of the defect, and has 2 Si at 1.66 Å and 1 Ge at 2.24 Å. The empty site of N is of kind 1 of 2, which has 3 Si at 1.73 to 1.74 Å in the perfect crystal.", "r²SCAN": -3.35, "HSE06": -3.37, "PBEsol": -3.2}, {"member": "Hf_Si–v_N(+1)", "note": "The N is on or near a site of its own, 2.0 Å from the nearest part of the defect, and has 2 Si at 1.70 to 1.71 Å and 1 Hf at 1.98 Å. The empty site of N is of kind 2 of 2, which has 3 Si at 1.73 Å in the perfect crystal.", "r²SCAN": -0.23, "HSE06": -0.2, "PBEsol": -0.18}, {"member": "Hf_Si–v_N(+3)", "note": "The N is on or near a site of its own, 2.0 Å from the nearest part of the defect, and has 2 Si at 1.72 to 1.73 Å and 1 Hf at 1.98 Å. The empty site of N is of kind 2 of 2, which has 3 Si at 1.73 Å in the perfect crystal.", "r²SCAN": 0.79, "HSE06": 0.82, "PBEsol": 0.83}, {"member": "Hf_Si–v_N(-1)", "note": "The N is on or near a site of its own, 2.1 Å from the nearest part of the defect, and has 2 Si at 1.68 to 1.69 Å and 1 Hf at 2.05 Å. The empty site of N is of kind 2 of 2, which has 3 Si at 1.73 Å in the perfect crystal.", "r²SCAN": -1.51, "HSE06": -1.5, "PBEsol": -1.41}, {"member": "Hf_Si–v_N(-3)", "note": "The N is on or near a site of its own, 2.1 Å from the nearest part of the defect, and has 2 Si at 1.65 to 1.67 Å and 1 Hf at 2.05 Å. The empty site of N is of kind 1 of 2, which has 3 Si at 1.73 to 1.74 Å in the perfect crystal.", "r²SCAN": -2.83, "HSE06": -2.84, "PBEsol": -2.66}, {"member": "Mg_Si–v_N(+1)", "note": "The N is on or near a site of its own, 1.9 Å from the nearest part of the defect, and has 2 Si at 1.65 to 1.66 Å and 1 Mg at 1.90 Å. The empty site of N is of kind 2 of 2, which has 3 Si at 1.73 Å in the perfect crystal. Another N's initial-state shift in r²SCAN is the other way, +1.60 eV against this one's -1.24.", "r²SCAN": -1.25, "HSE06": -1.26, "PBEsol": -1.17}, {"member": "Mg_Si–v_N(-1)", "note": "The N is on or near a site of its own, 1.9 Å from the nearest part of the defect, and has 2 Si at 1.65 to 1.66 Å and 1 Mg at 1.94 Å. The empty site of N is of kind 2 of 2, which has 3 Si at 1.73 Å in the perfect crystal.", "r²SCAN": -2.15, "HSE06": -2.17, "PBEsol": -2.06}, {"member": "P_Si–v_N(+2)", "note": "The N is on or near a site of its own, 1.7 Å from the nearest part of the defect, and has 1 P at 1.72 Å and 2 Si at 1.77 to 1.80 Å. The empty site of N is of kind 1 of 2, which has 3 Si at 1.73 to 1.74 Å in the perfect crystal.", "r²SCAN": 1.43, "HSE06": 1.45, "PBEsol": 1.38}, {"member": "P_Si–v_N(0)", "note": "The N is on or near a site of its own, 1.7 Å from the nearest part of the defect, and has 1 P at 1.72 Å and 2 Si at 1.74 to 1.76 Å. The empty site of N is of kind 1 of 2, which has 3 Si at 1.73 to 1.74 Å in the perfect crystal. Another N's initial-state shift in r²SCAN is the other way, -0.41 eV against this one's +0.57.", "r²SCAN": 0.34, "HSE06": 0.34, "PBEsol": 0.32}, {"member": "Ti_Si–v_N(+1)", "note": "The N is on or near a site of its own, 1.9 Å from the nearest part of the defect, and has 2 Si at 1.72 to 1.73 Å and 1 Ti at 1.87 Å. The empty site of N is of kind 2 of 2, which has 3 Si at 1.73 Å in the perfect crystal.", "r²SCAN": -0.04, "HSE06": 0.0, "PBEsol": -0.02}, {"member": "Ti_Si–v_N(+3)", "note": "The N is on or near a site of its own, 1.9 Å from the nearest part of the defect, and has 2 Si at 1.73 Å and 1 Ti at 1.86 Å. The empty site of N is of kind 2 of 2, which has 3 Si at 1.73 Å in the perfect crystal.", "r²SCAN": 0.99, "HSE06": 1.05, "PBEsol": 0.99}, {"member": "Ti_Si–v_N(-1)", "note": "The N is on or near a site of its own, 2.0 Å from the nearest part of the defect, and has 2 Si at 1.69 to 1.70 Å and 1 Ti at 1.96 Å. The empty site of N is of kind 2 of 2, which has 3 Si at 1.73 Å in the perfect crystal.", "r²SCAN": -1.5, "HSE06": -1.52, "PBEsol": -1.41}], "agreement": {"margin": 0.1, "all methods": {"on_each_member's_sign": {"agree": 20, "disagree": 0, "too_close_to_tell": 2}, "on_each_pair's_order": {"agree": 228, "disagree": 0, "too_close_to_tell": 3}}, "HSE06 against r²SCAN": {"on_each_member's_sign": {"agree": 20, "disagree": 0, "too_close_to_tell": 2}, "on_each_pair's_order": {"agree": 228, "disagree": 0, "too_close_to_tell": 3}, "mean_difference": 0.0145, "mean_absolute_difference_as_percent_of_the_mean_size": 1.8, "mean_absolute_difference_in_changes_between_members_as_percent_of_their_mean_size": 1.5}, "PBEsol against r²SCAN": {"on_each_member's_sign": {"agree": 20, "disagree": 0, "too_close_to_tell": 2}, "on_each_pair's_order": {"agree": 228, "disagree": 0, "too_close_to_tell": 3}, "mean_difference": 0.0286, "mean_absolute_difference_as_percent_of_the_mean_size": 4.9, "mean_absolute_difference_in_changes_between_members_as_percent_of_their_mean_size": 4.6}}}, {"quantity": "the Si 2p shift of the defect's own Si, or else of the one whose bonds it changes most, or if our count of bonds finds none, of the one within 5.5 Å that has the largest initial-state shift, against its own site in the perfect crystal (or, if it's on none, the mean of the sites), in eV", "methods_and_checks": ["Each is a ΔSCF shift in VASP, with a whole core hole, on r²SCAN's structure in a cell of 168 sites, and is positive for a higher binding energy. A small v is a vacancy. This method missed its lab check: r²SCAN's shifts of hosts' atoms were a mean 56% off those measured for the same bonds at surfaces, at interfaces and in films, mostly too large at charged defects and too small at neutral ones, and its shifts of guests were 89% off. That of Si–H in silicon had the wrong sign, and no metal's line was checked. In our tests on a few gas molecules, the frozen core of this PAW file for Si made Si 2p shifts about 10% larger than all-electron ΔSCF's in PySCF with bonds to F or Cl, and about 20% with bonds to O."], "members": [{"member": "Al_Si–v_N(+2)", "note": "The Si is on or near a site of its own, 2.4 Å from the nearest part of the defect, and has 3 N at 1.66 Å. The empty site of N is of kind 2 of 2, which has 3 Si at 1.73 Å in the perfect crystal.", "r²SCAN": 1.73, "HSE06": 1.87, "PBEsol": 1.66}, {"member": "Al_Si–v_N(0)", "note": "The Si is on or near a site of its own, 1.7 Å from the nearest part of the defect, and has 3 N at 1.73 to 1.75 Å. The empty site of N is of kind 2 of 2, which has 3 Si at 1.73 Å in the perfect crystal.", "r²SCAN": -0.07, "HSE06": 0.02, "PBEsol": -0.03}, {"member": "B_Si–v_N(+2)", "note": "The Si is on or near a site of its own, 2.4 Å from the nearest part of the defect, and has 3 N at 1.66 Å. The empty site of N is of kind 2 of 2, which has 3 Si at 1.73 Å in the perfect crystal.", "r²SCAN": 1.68, "HSE06": 1.83, "PBEsol": 1.62}, {"member": "B_Si–v_N(0)", "note": "The Si is on or near a site of its own, 1.6 Å from the nearest part of the defect, and has 3 N at 1.75 to 1.76 Å. The empty site of N is of kind 2 of 2, which has 3 Si at 1.73 Å in the perfect crystal.", "r²SCAN": -0.38, "HSE06": -0.32, "PBEsol": -0.31}, {"member": "C_Si–v_N(+1)", "note": "The Si is on or near a site of its own, 1.6 Å from the nearest part of the defect, and has 3 N at 1.74 to 1.76 Å. The empty site of N is of kind 2 of 2, which has 3 Si at 1.73 Å in the perfect crystal.", "r²SCAN": -0.02, "HSE06": 0.05, "PBEsol": 0.05}, {"member": "C_Si–v_N(+3)", "note": "The Si is on or near a site of its own, 2.4 Å from the nearest part of the defect, and has 3 N at 1.65 to 1.66 Å. The empty site of N is of kind 2 of 2, which has 3 Si at 1.73 Å in the perfect crystal.", "r²SCAN": 2.04, "HSE06": 2.18, "PBEsol": 1.98}, {"member": "C_Si–v_N(-1)", "note": "The Si is on or near a site of its own, 1.5 Å from the nearest part of the defect, and has 3 N at 1.78 to 1.79 Å and 1 Si at 2.48 Å. The empty site of N is of kind 1 of 2, which has 3 Si at 1.73 to 1.74 Å in the perfect crystal.", "r²SCAN": -1.12, "HSE06": -1.04, "PBEsol": -1.05}, {"member": "Ge_Si–v_N(+1)", "note": "The Si is on or near a site of its own, 1.7 Å from the nearest part of the defect, and has 3 N at 1.72 to 1.75 Å. The empty site of N is of kind 1 of 2, which has 3 Si at 1.73 to 1.74 Å in the perfect crystal.", "r²SCAN": 0.21, "HSE06": 0.29, "PBEsol": 0.25}, {"member": "Ge_Si–v_N(+3)", "note": "The Si is on or near a site of its own, 2.4 Å from the nearest part of the defect, and has 3 N at 1.66 Å. The empty site of N is of kind 2 of 2, which has 3 Si at 1.73 Å in the perfect crystal.", "r²SCAN": 2.09, "HSE06": 2.24, "PBEsol": 2.03}, {"member": "Ge_Si–v_N(-1)", "note": "The Si is on or near a site of its own, 1.7 Å from the nearest part of the defect, and has 3 N at 1.73 to 1.80 Å. The empty site of N is of kind 1 of 2, which has 3 Si at 1.73 to 1.74 Å in the perfect crystal.", "r²SCAN": -1.54, "HSE06": -1.5, "PBEsol": -1.41}, {"member": "Ge_Si–v_N(-3)", "note": "The Si is on or near a site of its own, 1.7 Å from the nearest part of the defect, and has 3 N at 1.76 to 1.81 Å and 1 Ge at 2.36 Å. The empty site of N is of kind 1 of 2, which has 3 Si at 1.73 to 1.74 Å in the perfect crystal.", "r²SCAN": -3.06, "HSE06": -3.03, "PBEsol": -2.89}, {"member": "Hf_Si–v_N(+1)", "note": "The Si is on or near a site of its own, 1.8 Å from the nearest part of the defect, and has 3 N at 1.71 to 1.78 Å. The empty site of N is of kind 2 of 2, which has 3 Si at 1.73 Å in the perfect crystal.", "r²SCAN": 0.34, "HSE06": 0.46, "PBEsol": 0.36}, {"member": "Hf_Si–v_N(+3)", "note": "The Si is on or near a site of its own, 2.7 Å from the nearest part of the defect, and has 3 N at 1.67 to 1.70 Å. The empty site of N is of kind 2 of 2, which has 3 Si at 1.73 Å in the perfect crystal. With the hole the lowest empty level lies only 0.18 eV in PBEsol above the highest filled one, at this k-point. So some charge may have fallen towards that hole, or another final state may lie close by, and this shift is less sure.", "r²SCAN": 2.18, "HSE06": 2.37, "PBEsol": 2.09}, {"member": "Hf_Si–v_N(-1)", "note": "The Si is on or near a site of its own, 1.7 Å from the nearest part of the defect, and has 3 N at 1.78 to 1.81 Å. The empty site of N is of kind 2 of 2, which has 3 Si at 1.73 Å in the perfect crystal.", "r²SCAN": -2.03, "HSE06": -1.99, "PBEsol": -1.86}, {"member": "Hf_Si–v_N(-3)", "note": "The Si is on or near a site of its own, 1.6 Å from the nearest part of the defect, and has 3 N at 1.82 to 1.84 Å. The empty site of N is of kind 1 of 2, which has 3 Si at 1.73 to 1.74 Å in the perfect crystal.", "r²SCAN": -3.45, "HSE06": -3.39, "PBEsol": -3.24}, {"member": "Mg_Si–v_N(+1)", "note": "The Si is on or near a site of its own, 2.5 Å from the nearest part of the defect, and has 3 N at 1.66 Å. The empty site of N is of kind 2 of 2, which has 3 Si at 1.73 Å in the perfect crystal.", "r²SCAN": 1.36, "HSE06": 1.52, "PBEsol": 1.3}, {"member": "Mg_Si–v_N(-1)", "note": "The Si is on or near a site of its own, 1.6 Å from the nearest part of the defect, and has 3 N at 1.74 to 1.77 Å. The empty site of N is of kind 2 of 2, which has 3 Si at 1.73 Å in the perfect crystal.", "r²SCAN": -0.56, "HSE06": -0.47, "PBEsol": -0.5}, {"member": "P_Si–v_N(+2)", "note": "The Si is on or near a site of its own, 1.8 Å from the nearest part of the defect, and has 3 N at 1.70 to 1.73 Å. The empty site of N is of kind 1 of 2, which has 3 Si at 1.73 to 1.74 Å in the perfect crystal. With the hole the far atoms feel only part of the charge that they do of a hole in the perfect crystal (72% in r²SCAN, 74% in HSE06 and 69% in PBEsol). So some charge may have fallen towards that hole, or another final state may lie close by, and this shift is less sure.", "r²SCAN": 0.93, "HSE06": 1.13, "PBEsol": 0.91}, {"member": "P_Si–v_N(0)", "note": "The Si is on or near a site of its own, 1.6 Å from the nearest part of the defect, and has 3 N at 1.75 to 1.80 Å. The empty site of N is of kind 1 of 2, which has 3 Si at 1.73 to 1.74 Å in the perfect crystal.", "r²SCAN": -0.67, "HSE06": -0.6, "PBEsol": -0.59}, {"member": "Ti_Si–v_N(+1)", "note": "The Si is on or near a site of its own, 1.7 Å from the nearest part of the defect, and has 3 N at 1.72 to 1.76 Å. The empty site of N is of kind 2 of 2, which has 3 Si at 1.73 Å in the perfect crystal.", "r²SCAN": 0.34, "HSE06": 0.46, "PBEsol": 0.36}, {"member": "Ti_Si–v_N(+3)", "note": "The Si is on or near a site of its own, 2.4 Å from the nearest part of the defect, and has 3 N at 1.66 Å. The empty site of N is of kind 2 of 2, which has 3 Si at 1.73 Å in the perfect crystal.", "r²SCAN": 2.06, "HSE06": 2.2, "PBEsol": 2.0}, {"member": "Ti_Si–v_N(-1)", "note": "The Si is on or near a site of its own, 1.6 Å from the nearest part of the defect, and has 3 N at 1.78 to 1.81 Å. The empty site of N is of kind 2 of 2, which has 3 Si at 1.73 Å in the perfect crystal.", "r²SCAN": -1.73, "HSE06": -1.63, "PBEsol": -1.6}], "agreement": {"margin": 0.1, "all methods": {"on_each_member's_sign": {"agree": 20, "disagree": 0, "too_close_to_tell": 2}, "on_each_pair's_order": {"agree": 222, "disagree": 0, "too_close_to_tell": 9}}, "HSE06 against r²SCAN": {"on_each_member's_sign": {"agree": 20, "disagree": 0, "too_close_to_tell": 2}, "on_each_pair's_order": {"agree": 224, "disagree": 0, "too_close_to_tell": 7}, "mean_difference": 0.105, "mean_absolute_difference_as_percent_of_the_mean_size": 7.8, "mean_absolute_difference_in_changes_between_members_as_percent_of_their_mean_size": 2.9}, "PBEsol against r²SCAN": {"on_each_member's_sign": {"agree": 20, "disagree": 0, "too_close_to_tell": 2}, "on_each_pair's_order": {"agree": 222, "disagree": 0, "too_close_to_tell": 9}, "mean_difference": 0.0364, "mean_absolute_difference_as_percent_of_the_mean_size": 5.9, "mean_absolute_difference_in_changes_between_members_as_percent_of_their_mean_size": 5.3}}}]}